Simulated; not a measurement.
{"material": "amorphous Al₅₂Si₂₄Ta₂₄ oxide", "family": "silicate, aluminate and oxynitride glasses", "design": {"Al": 52, "Mg": 0, "Sr": 0, "La": 0, "Y": 0, "Sc": 0, "Ta": 24, "Ti": 0, "nitrogen": 0}, "nominal_atomic_percent": {"Al": 18.18, "Si": 8.39, "Ta": 8.39, "O": 65.03}, "method": "One small cell of this glass, which a learned potential quenched from the melt. r²SCAN in the DFT code relaxed the atoms without spin, in a cell whose volume the potential had set, and HSE06 was run on the result. A gap lies between a cell's highest filled and lowest empty levels at Γ, so tail and defect states count. The formation energy is from the elements' crystals and O₂ and N₂ molecules, with no correction. The quench is many orders of magnitude faster than any real melt's, and the glass has no hydrogen or pores, so a deposited film may be denser or lighter. This composition may crystallise or unmix when it is really melted.", "check_against_measurements": "None of these values has been checked against measurements.", "atoms_in_the_cell": {"Al": 15, "O": 54, "Si": 7, "Ta": 7}, "shows_crystalline_order": false, "formation_energy_ev_per_atom": -3.028, "r2scan_gap_ev": 4.075, "hse06_gap_ev": 5.259, "relaxation": {"converged": true, "steps": 8, "energy_change_ev": -0.166, "largest_force_left_ev_per_angstrom": 0.054}, "structure_from_the_learned_potential": {"cubic_cell_side_angstrom": 10.451, "positions_angstrom": {"Al": [[5.564, 3.942, 4.236], [9.372, 1.369, 6.212], [4.867, 9.107, 0.597], [3.799, 9.733, 3.681], [4.608, 3.57, 0.12], [3.036, 4.176, 2.265], [8.573, 9.175, 4.206], [5.347, 6.199, 0.583], [3.412, 2.188, 4.66], [3.703, 2.197, 7.924], [2.956, 7.825, 6.168], [1.187, 8.437, 3.783], [0.61, 0.898, 8.409], [0.827, 6.201, 1.374], [1.384, 3.403, 6.602]], "O": [[8.281, 3.718, 0.785], [3.66, 3.522, 9.079], [0.617, 6.968, 4.529], [9.726, 10.424, 7.331], [7.838, 1.37, 9.565], [9.576, 5.972, 1.479], [9.715, 1.354, 4.53], [0.86, 9.735, 9.254], [0.099, 2.106, 9.783], [1.836, 5.324, 2.896], [5.017, 8.469, 4.163], [1.367, 4.847, 0.378], [7.751, 8.007, 3.218], [3.196, 9.384, 0.21], [4.321, 4.929, 1.301], [5.707, 4.932, 9.755], [5.236, 7.634, 9.878], [8.737, 8.533, 5.773], [0.302, 2.082, 6.996], [4.489, 0.844, 4.243], [7.767, 1.821, 6.509], [4.459, 8.415, 6.989], [5.134, 10.157, 2.054], [6.515, 6.562, 7.791], [3.013, 2.575, 6.348], [6.407, 2.765, 3.251], [0.138, 0.147, 1.223], [4.936, 7.573, 1.715], [1.897, 7.876, 7.563], [7.442, 9.206, 7.9], [5.547, 2.101, 0.223], [1.273, 7.774, 2.101], [5.559, 1.779, 8.036], [7.181, 3.969, 7.833], [2.971, 6.268, 5.326], [3.884, 3.624, 3.733], [9.752, 7.924, 8.179], [2.207, 9.979, 2.647], [10.206, 2.424, 2.102], [1.892, 1.795, 3.94], [5.696, 10.06, 9.658], [8.172, 5.712, 9.635], [7.816, 0.931, 1.721], [2.319, 1.423, 8.684], [5.594, 3.257, 5.846], [7.365, 0.019, 4.22], [6.913, 6.021, 1.458], [1.047, 7.515, 10.202], [2.547, 8.979, 4.855], [1.354, 4.165, 8.172], [6.004, 5.612, 4.129], [1.064, 4.395, 5.255], [10.234, 9.519, 3.68], [2.934, 2.906, 0.985]], "Si": [[8.928, 8.975, 7.268], [1.632, 5.718, 4.561], [0.823, 8.145, 8.688], [6.587, 2.737, 6.973], [8.28, 5.379, 0.798], [6.229, 1.168, 9.562], [6.921, 5.279, 8.708]], "Ta": [[1.482, 9.264, 0.812], [6.348, 0.921, 3.003], [8.994, 1.993, 0.664], [5.825, 8.288, 8.187], [6.077, 7.25, 3.254], [0.451, 0.968, 3.143], [1.731, 3.353, 9.809]]}}, "structure_relaxed_by_dft": {"cubic_cell_side_angstrom": 10.451, "positions_angstrom": {"Al": [[5.573, 3.966, 4.298], [9.382, 1.395, 6.174], [4.851, 9.098, 0.633], [3.819, 9.724, 3.677], [4.572, 3.568, 0.134], [3.054, 4.141, 2.293], [8.596, 9.151, 4.173], [5.355, 6.19, 0.624], [3.409, 2.165, 4.658], [3.701, 2.239, 7.931], [2.97, 7.796, 6.149], [1.226, 8.465, 3.716], [0.618, 0.918, 8.375], [0.819, 6.126, 1.46], [1.39, 3.427, 6.587]], "O": [[8.306, 3.692, 0.794], [3.647, 3.561, 9.081], [0.648, 6.992, 4.461], [9.702, 0.006, 7.309], [7.821, 1.35, 9.572], [9.561, 5.947, 1.572], [9.737, 1.328, 4.495], [0.892, 9.756, 9.201], [0.075, 2.118, 9.734], [1.838, 5.291, 2.887], [5.054, 8.464, 4.183], [1.274, 4.846, 0.338], [7.751, 7.991, 3.196], [3.191, 9.425, 0.227], [4.324, 4.925, 1.328], [5.718, 4.936, 9.789], [5.242, 7.625, 9.909], [8.75, 8.543, 5.754], [0.318, 2.096, 6.961], [4.498, 0.845, 4.238], [7.77, 1.857, 6.477], [4.47, 8.376, 7.012], [5.127, 10.133, 2.085], [6.525, 6.562, 7.844], [3.011, 2.566, 6.343], [6.401, 2.747, 3.352], [0.116, 0.121, 1.175], [4.923, 7.557, 1.753], [1.844, 7.868, 7.493], [7.399, 9.234, 7.841], [5.527, 2.104, 0.216], [1.324, 7.744, 2.033], [5.56, 1.794, 8.047], [7.22, 3.959, 7.891], [2.977, 6.242, 5.311], [3.895, 3.621, 3.773], [9.712, 7.966, 8.164], [2.156, 9.948, 2.645], [10.25, 2.403, 2.069], [1.898, 1.8, 3.902], [5.678, 10.054, 9.66], [8.192, 5.712, 9.692], [7.794, 0.964, 1.724], [2.308, 1.491, 8.692], [5.579, 3.317, 5.925], [7.368, 0.004, 4.208], [6.913, 5.974, 1.509], [1.01, 7.543, 10.141], [2.583, 8.96, 4.836], [1.379, 4.186, 8.158], [6.009, 5.626, 4.196], [1.043, 4.406, 5.243], [10.241, 9.509, 3.623], [2.927, 2.933, 0.973]], "Si": [[8.901, 9.013, 7.243], [1.626, 5.727, 4.553], [0.799, 8.173, 8.638], [6.603, 2.754, 7.004], [8.289, 5.364, 0.851], [6.222, 1.162, 9.57], [6.94, 5.27, 8.764]], "Ta": [[1.457, 9.237, 0.75], [6.36, 0.924, 3.015], [9.02, 1.977, 0.66], [5.826, 8.276, 8.214], [6.085, 7.236, 3.281], [0.476, 0.939, 3.114], [1.708, 3.367, 9.782]]}}, "run_times": ["a learned potential's quench at 7 K/ps in LAMMPS, 4 melts to a run, 4 runs (398 to 400 atoms): 2,539 to 4,233 s each on 4 vCPUs (AMD EPYC, Intel Xeon).", "a learned potential's quench of 6 small cells in LAMMPS (83 atoms): 200 s on 4 vCPUs (AMD EPYC).", "r²SCAN relaxation, 6 runs (80 to 83 atoms): 29 to 64 s each on 16 vCPUs (AMD EPYC).", "r²SCAN single point, 6 runs (80 to 83 atoms): 6 to 12 s each on 16 vCPUs (AMD EPYC).", "HSE06 single point, 6 runs (80 to 83 atoms): 14 to 22 s each on 16 vCPUs (AMD EPYC)."]}